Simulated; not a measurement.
{"series": "Adsorption of the compounds MF3 on fluorinated monoclinic HfO₂(-111), with 18.3 F per nm²", "what_changes": "the central atom M", "about": "These values are gathered from the members' own records, and the series may have further members that aren't given here. A pair of members is compared in the methods that have both. The methods disagree on it if two put it in opposite orders, each by more than any stated margin, and it's otherwise too close to tell if one is within that margin. Signs are counted likewise. A percentage is null where the mean size is within the margin. Agreement between methods doesn't show that they're right.", "quantities": [{"quantity": "adsorption energy, in eV", "methods_and_checks": ["Plane-wave PAW DFT, with one adsorbate in a periodic slab's cell. A learned potential proposed the poses, r²SCAN+rVV10 relaxed the best, and the other functionals took its lowest structure, which they relaxed again on metals and left as it was elsewhere, so another form may be lower in them. Each value is for the lowest structure found in which the adsorbate stays whole, counted from the clean slab and the free adsorbate, and is negative for binding. A member that reacted in every start, or in effect in its lowest structure, is missing. Reactions weren't searched for and no barrier was calculated, so a member with no remark on a lower product may be only metastable too. Members can also differ in their cell, as each one's coverage shows, and unlike surfaces in their slab's thickness and in how fully they're ended."], "members": [{"member": "BF3", "note": "0.8 per nm²; F bonded to the surface's Hf at 2.20 Å, with 1 Hf–F bond of the slab opened; counted from a metastable form of the clean slab; its class is unchecked against measurements", "r²SCAN+rVV10": -0.67, "rev-vdW-DF2": -0.35, "RPBE-D3": 0.0, "HSE06-D3": -0.53, "ωB97M-V": -0.63}, {"member": "NF3", "note": "0.8 per nm²; N partly bonded to the surface's Hf at 3.12 Å; counted from a metastable form of the clean slab; its class is unchecked against measurements", "r²SCAN+rVV10": -0.34, "rev-vdW-DF2": -0.17, "RPBE-D3": -0.02, "HSE06-D3": -0.22, "ωB97M-V": -0.33}, {"member": "ClF3", "note": "0.8 per nm²; F bonded to the surface's Hf at 2.10 Å, with 1 Cl–F bond much stretched, with 1 Hf–F bond of the slab opened; counted from a metastable form of the clean slab; its class is unchecked against measurements; its own record has a doubt", "r²SCAN+rVV10": -1.02, "rev-vdW-DF2": -0.74, "RPBE-D3": -0.38, "HSE06-D3": -0.86, "ωB97M-V": -0.98}], "agreement": {"margin": 0.05, "all methods": {"on_each_member's_sign": {"agree": 1, "disagree": 0, "too_close_to_tell": 2}, "on_each_pair's_order": {"agree": 2, "disagree": 0, "too_close_to_tell": 1}}, "rev-vdW-DF2 against r²SCAN+rVV10": {"on_each_member's_sign": {"agree": 3, "disagree": 0}, "on_each_pair's_order": {"agree": 3, "disagree": 0}, "mean_difference": 0.257, "mean_absolute_difference_as_percent_of_the_mean_size": 37.9, "mean_absolute_difference_in_changes_between_members_as_percent_of_their_mean_size": 22.1}, "RPBE-D3 against r²SCAN+rVV10": {"on_each_member's_sign": {"agree": 1, "disagree": 0, "too_close_to_tell": 2}, "on_each_pair's_order": {"agree": 2, "disagree": 0, "too_close_to_tell": 1}, "mean_difference": 0.543, "mean_absolute_difference_as_percent_of_the_mean_size": 80.3, "mean_absolute_difference_in_changes_between_members_as_percent_of_their_mean_size": 51.5}, "HSE06-D3 against r²SCAN+rVV10": {"on_each_member's_sign": {"agree": 3, "disagree": 0}, "on_each_pair's_order": {"agree": 3, "disagree": 0}, "mean_difference": 0.14, "mean_absolute_difference_as_percent_of_the_mean_size": 20.7, "mean_absolute_difference_in_changes_between_members_as_percent_of_their_mean_size": 5.9}, "ωB97M-V against r²SCAN+rVV10": {"on_each_member's_sign": {"agree": 3, "disagree": 0}, "on_each_pair's_order": {"agree": 3, "disagree": 0}, "mean_difference": 0.03, "mean_absolute_difference_as_percent_of_the_mean_size": 4.4, "mean_absolute_difference_in_changes_between_members_as_percent_of_their_mean_size": 4.4}}}]}